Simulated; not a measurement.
{"material": "Pnma MoO₃(100) on P2/c Lu₂WO₆(100)", "family": "junctions of semiconductors and insulators", "design": {"substrate": "Lu2WO6", "film": "MoO3", "fit": 1}, "method": "One abrupt interface between two stoichiometric slabs in vacuum, at 0 K, with the film strained to the substrate. Indices are on the axes of each space group's standard setting. Each crystal was relaxed beforehand in r²SCAN+rVV10 in VASP. The learned potential PET-MAD ranked its faces and endings, and with D3 chose the arrangement, and but for magnetic metals and some other magnets set the film's thinning and inner displacements and each slab's far face, which DFT holds as they are. r²SCAN+rVV10 in our DFT code (PAW, 480 eV, dipole correction) relaxed up to 6 Å on each side of the interface, and the same atoms of each slab alone, for up to three pairs of endings. The values are those of the pair with the highest work of separation less the cost of its two cuts, which is the potential's less what the bare slabs gain in DFT. Band edges are those of the unstrained bulk crystals in HSE06, plus any spin–orbit shift from r²SCAN in VASP, lined up by the atoms' potentials in each slab's middle, and followed to the interface along any field there.", "check_against_measurements": {"summary": "The valence offsets were compared with published measurements on 103 pairs, whatever face was measured, and the conduction offsets on 40, many of them derived from measured gaps. They were 0.91 and 0.93 eV off (root mean square). Half of the valence offsets were within 0.38 eV, but 19 missed by over 1 eV, and the worst by 3.9 eV. Sorted afterwards, those with a face that is said to be made neutral by a partly filled plane, or with a warning of a field, did no better than predicting no change, and those with a gap of over 6 eV were about 1.2 eV off. The work and the dipole are unchecked. About a fifth of the library was added after this comparison: most of its magnets, ordered alloys and semimetals, every crystal of over 24 atoms, and those with Pr, Nd or a noble gas.", "properties": {"valence offset": {"bar": "missed, with a mean error in a change of 0.92 eV, against a bar of 0.35 and 1.76 for predicting no change", "least_change_taken_as_resolved": "0.95 eV"}, "conduction offset": {"bar": "missed, with a mean error in a change of 0.70 eV, against a bar of 0.35 and 1.42 for predicting no change", "least_change_taken_as_resolved": "0.95 eV"}}}, "known_limit": "Where our DFT code holds a lanthanide's 4f shell in the core, it uses pslibrary's PAW files with an added f projector. That projector was set by agreement with VASP, so a repeat in VASP isn't wholly independent.", "warnings": ["The 4f electrons of Lu are held in the core, as for a trivalent atom, by pslibrary's PAW files with an added f projector that was set by agreement with VASP.", "Only those faces of Lu₂WO₆ that have small cells were tried, so it may have one of lower energy.", "Nothing tests how far the two crystals would react in time, or whether this interface could be grown. Other faces, endings or oxygen contents can give very different values."], "caution": "Some of these results are doubtful; see the notes after them.", "substrate": {"formula": "Lu2WO6", "space_group": "P2/c", "lattice_lengths_A": [7.454, 5.209, 11.105], "face": "(100)", "cells_in_the_ending": 1, "outer_planes_before_relaxing": "LuO₂, O₂ at 1.1 Å, W₂O₂ at 1.7 Å, Lu₂O₂ at 2.2 Å (the cut goes through a plane of Lu₂O₄, and leaves it partly filled, with LuO₂)", "on_the_relaxed_bare_face": "each element's outermost atom lies at a depth of 0.0 Å for O, 0.7 Å for Lu and 1.6 Å for W", "hse06_gap_eV": 4.74, "r2scan_rvv10_gap_without_spin_orbit_coupling_eV": 3.73, "spin_orbit_coupling_included": true, "bare_ionisation_energy_eV": 7.76, "bare_electron_affinity_eV": 3.02}, "film": {"formula": "MoO3", "space_group": "Pnma", "lattice_lengths_A": [13.616, 3.687, 3.901], "face": "(100)", "cells_in_the_ending": 1, "outer_planes_before_relaxing": "O, MoO at 1.8 Å, O at 2.2 Å", "on_the_relaxed_bare_face": "each element's outermost atom lies at a depth of 0.0 Å for O and 1.7 Å for Mo", "note": "The lattice lengths are the unstrained crystal's, and the bare levels the strained film's.", "hse06_gap_eV": 3.2, "r2scan_rvv10_gap_without_spin_orbit_coupling_eV": 2.25, "spin_orbit_coupling_included": true, "bare_ionisation_energy_eV": 9.49, "bare_electron_affinity_eV": 6.29}, "fit": "4 cells of MoO₃(100) on 1 of Lu₂WO₆(100), with [011] along [010], in 57.8 Å² and 204 atoms; the film is strained by +4.6% and −3.9% in the plane and −0.6% along its normal", "values": {"valence_offset_eV": -1.72, "conduction_offset_eV": -3.26, "work_of_separation_J_per_m2": 0.62, "shortest_distance_across_A": 2.29, "interface_dipole_eV": 0.01, "alignment": "staggered (type II), with the lower conduction edge in MoO₃ and the higher valence edge in Lu₂WO₆"}, "standard_errors": {}, "definitions": {"valence_offset_eV": "The film's valence edge less the substrate's.", "conduction_offset_eV": "The film's conduction edge less the substrate's.", "work_of_separation_J_per_m2": "The energy to part the interface into two relaxed slabs, with the film still strained.", "shortest_distance_across_A": "The shortest distance between an atom of the substrate and one of the film.", "interface_dipole_eV": "How far joining raises the film's levels against the substrate's, from where a common vacuum level puts them."}, "search": ["the learned potential PET-MAD, with D3's dispersion, relaxed 64 placings of 2 pairs of endings, and has a work of separation of 0.97 J/m² for this one", "Lu₂WO₆ ends, before relaxing and in one cell of its face, in LuO₂, O₂ at 1.1 Å, W₂O₂ at 1.7 Å, Lu₂O₂ at 2.2 Å (the cut goes through a plane of Lu₂O₄, and leaves it partly filled, with LuO₂)", "MoO₃ ends, before relaxing and in one cell of its face, in O, MoO at 1.8 Å, O at 2.2 Å"], "other_endings": ["in the same DFT with Lu₂WO₆ ending in another arrangement of the same planes, which ranks 0.24 J/m² behind: valence offset −1.68 eV, conduction offset −3.21 eV, dipole +0.21 eV and work of separation 0.45 J/m², with a bare ionisation energy of 7.60 eV for Lu₂WO₆ and O–Lu nearest across (its joined cell's furthest atom, of O, moved 1.38 Å; less sure, for a field in a slab, next to no gap in the joined cell, a rearranged joined cell and a rearranged bare slab)"], "bonding": "shortest distance across 2.29 Å (O–Lu, the film's atom first); contacts within 1.17 times their covalent radii and 0.7 Å of both atoms' shortest: O–Lu 3.5 per nm² at 2.29–2.36 Å", "structure": {"cell_A": [[5.209, 0.0, 0.0], [0.0, 11.105, 0.0], [0.0, 0.0, 56.0]], "symbols": "O O Lu O O O O W W O O Lu Lu O O O O Lu Lu O O O O Lu Lu O O W W O O O O O O Lu Lu O O O O O O W W O O Lu Lu O O O O Lu Lu O O O O Lu Lu O O W W O O O O O O Lu Lu O O O O O O W W O O Lu Lu O O O O Lu Lu O O O O Lu Lu O O W W O O O O Lu O O O Mo O O O O Mo O O Mo O O O O Mo O O Mo O O O O Mo O O Mo O O O O Mo O O Mo O O O O Mo O O Mo O O O O Mo O O Mo O O O O Mo O O Mo O O O O Mo O O Mo O O O O Mo O O Mo O O O O Mo O O Mo O O O O Mo O O Mo O O O O Mo O", "substrate_atoms": 108, "positions_from_the_learned_potential_A": [[4.83, 1.66, 6.59], [0.63, 6.9, 6.56], [1.06, 3.22, 7.17], [2.07, 5.02, 7.61], [3.1, 10.81, 7.38], [2.67, 2.42, 8.15], [2.71, 7.95, 8.24], [1.25, 6.79, 8.15], [4.01, 1.03, 8.09], [0.29, 8.32, 8.89], [5.17, 2.93, 8.86], [1.79, 9.83, 8.91], [3.55, 4.45, 9.1], [0.23, 0.31, 8.99], [5.1, 5.86, 9.13], [2.46, 6.07, 10.01], [2.91, 0.55, 9.87], [1.27, 1.98, 10.42], [4.01, 7.58, 10.29], [2.77, 3.5, 10.83], [2.45, 9.11, 10.81], [5.09, 9.33, 11.44], [0.14, 3.74, 11.47], [3.57, 10.83, 11.84], [1.64, 5.33, 11.83], [5.04, 1.34, 11.89], [0.17, 6.93, 11.9], [3.93, 3.01, 12.41], [1.28, 8.57, 12.41], [2.7, 7.25, 12.48], [2.5, 1.69, 12.48], [3.39, 4.67, 13.06], [1.82, 10.22, 13.06], [4.48, 10.68, 13.9], [0.73, 5.12, 13.9], [0.96, 1.07, 14.0], [4.25, 6.62, 14.0], [0.73, 8.11, 14.11], [4.48, 2.56, 14.11], [1.82, 3.02, 14.95], [3.39, 8.57, 14.95], [2.5, 0.44, 15.52], [2.7, 5.99, 15.52], [1.28, 4.67, 15.59], [3.93, 10.22, 15.59], [0.19, 6.33, 16.09], [5.02, 0.78, 16.09], [1.64, 7.95, 16.15], [3.57, 2.4, 16.15], [0.17, 9.49, 16.54], [5.04, 3.93, 16.54], [2.41, 4.15, 17.17], [2.8, 9.7, 17.17], [1.24, 0.11, 17.6], [3.97, 5.66, 17.6], [2.8, 1.61, 18.03], [2.41, 7.17, 18.03], [5.04, 7.38, 18.67], [0.17, 1.83, 18.67], [3.57, 8.92, 19.06], [1.64, 3.37, 19.06], [5.02, 10.54, 19.12], [0.19, 4.98, 19.12], [3.93, 1.09, 19.61], [1.28, 6.64, 19.61], [2.7, 5.32, 19.69], [2.5, 10.88, 19.69], [3.39, 2.75, 20.26], [1.82, 8.3, 20.26], [4.48, 8.76, 21.1], [0.73, 3.2, 21.1], [0.96, 10.25, 21.21], [4.25, 4.7, 21.21], [0.73, 6.19, 21.31], [4.48, 0.64, 21.31], [1.82, 1.09, 22.15], [3.39, 6.65, 22.15], [2.52, 9.6, 22.69], [2.69, 4.07, 22.71], [1.28, 2.74, 22.8], [3.93, 8.29, 22.81], [0.16, 4.4, 23.31], [5.04, 9.95, 23.3], [1.65, 6.02, 23.41], [3.56, 0.43, 23.41], [0.14, 7.54, 23.75], [5.07, 2.0, 23.75], [2.42, 2.27, 24.37], [2.78, 7.78, 24.38], [1.2, 9.29, 24.95], [3.95, 3.77, 24.86], [2.71, 10.81, 25.18], [2.39, 5.26, 25.28], [5.04, 5.46, 26.13], [0.1, 10.99, 26.09], [3.44, 7.0, 26.31], [1.62, 1.34, 26.14], [4.89, 8.55, 26.27], [0.01, 2.84, 26.41], [3.93, 10.07, 27.06], [1.19, 4.69, 27.12], [2.51, 3.32, 26.96], [2.48, 8.9, 26.91], [3.13, 0.71, 27.58], [2.14, 6.02, 27.8], [4.08, 2.56, 28.21], [0.32, 4.2, 28.59], [4.55, 9.82, 28.64], [3.91, 5.22, 49.44], [3.99, 5.14, 47.78], [5.2, 3.87, 47.53], [5.15, 6.68, 47.3], [1.24, 2.52, 45.41], [1.21, 5.32, 45.2], [2.37, 4.02, 44.94], [2.47, 3.95, 43.28], [5.07, 3.95, 42.67], [4.99, 4.04, 41.0], [1.16, 2.48, 40.75], [1.22, 5.25, 40.52], [5.14, 3.84, 38.66], [0.0, 6.62, 38.43], [1.35, 5.04, 38.17], [1.27, 5.13, 36.51], [3.88, 5.13, 35.91], [4.0, 5.09, 34.25], [5.2, 3.8, 33.99], [5.13, 6.59, 33.73], [1.28, 2.5, 31.89], [1.2, 5.25, 31.31], [2.35, 3.93, 31.43], [2.77, 3.58, 29.79], [3.91, 10.78, 49.44], [3.99, 10.69, 47.78], [5.2, 9.42, 47.53], [5.15, 1.12, 47.3], [1.24, 8.07, 45.41], [1.21, 10.87, 45.2], [2.37, 9.57, 44.94], [2.47, 9.5, 43.28], [5.07, 9.5, 42.67], [4.99, 9.59, 41.0], [1.16, 8.04, 40.75], [1.22, 10.8, 40.52], [5.14, 9.4, 38.66], [0.0, 1.07, 38.43], [1.35, 10.59, 38.17], [1.27, 10.68, 36.51], [3.88, 10.68, 35.91], [3.91, 10.59, 34.25], [5.15, 9.35, 33.94], [5.19, 1.02, 33.71], [1.14, 7.99, 31.74], [1.23, 10.83, 31.67], [2.27, 9.44, 31.25], [2.13, 9.39, 29.6], [1.3, 8.0, 49.44], [1.39, 7.91, 47.78], [2.59, 6.65, 47.53], [2.54, 9.45, 47.3], [3.85, 5.29, 45.41], [3.81, 8.1, 45.2], [4.98, 6.8, 44.94], [5.07, 6.73, 43.28], [2.47, 6.73, 42.67], [2.39, 6.81, 41.0], [3.76, 5.26, 40.75], [3.82, 8.03, 40.52], [2.54, 6.62, 38.66], [2.61, 9.39, 38.43], [3.96, 7.82, 38.17], [3.88, 7.9, 36.51], [1.28, 7.91, 35.91], [1.34, 7.85, 34.25], [2.56, 6.61, 33.95], [2.51, 9.39, 33.77], [3.84, 5.27, 31.72], [3.72, 8.06, 31.54], [4.88, 6.76, 31.2], [4.88, 6.77, 29.54], [1.3, 2.45, 49.44], [1.39, 2.36, 47.78], [2.59, 1.09, 47.53], [2.54, 3.9, 47.3], [3.85, 10.85, 45.41], [3.81, 2.54, 45.2], [4.98, 1.25, 44.94], [5.07, 1.17, 43.28], [2.47, 1.17, 42.67], [2.39, 1.26, 41.0], [3.76, 10.81, 40.75], [3.82, 2.47, 40.52], [2.54, 1.07, 38.66], [2.61, 3.84, 38.43], [3.96, 2.27, 38.17], [3.88, 2.35, 36.51], [1.28, 2.35, 35.91], [1.35, 2.27, 34.24], [2.63, 1.06, 33.97], [2.55, 3.89, 33.62], [3.83, 10.77, 31.67], [3.89, 2.42, 31.77], [4.96, 1.09, 31.43], [5.18, 1.29, 29.72]], "relaxed_positions_A": [[4.83, 1.66, 6.59], [0.63, 6.9, 6.56], [1.06, 3.22, 7.17], [2.07, 5.02, 7.61], [3.1, 10.81, 7.38], [2.67, 2.42, 8.15], [2.71, 7.95, 8.24], [1.25, 6.79, 8.15], [4.01, 1.03, 8.09], [0.29, 8.32, 8.89], [5.17, 2.93, 8.86], [1.79, 9.83, 8.91], [3.55, 4.45, 9.1], [0.23, 0.31, 8.99], [5.1, 5.86, 9.13], [2.46, 6.07, 10.01], [2.91, 0.55, 9.87], [1.27, 1.98, 10.42], [4.01, 7.58, 10.29], [2.77, 3.5, 10.83], [2.45, 9.11, 10.81], [5.09, 9.33, 11.44], [0.14, 3.74, 11.47], [3.57, 10.83, 11.84], [1.64, 5.33, 11.83], [5.04, 1.34, 11.89], [0.17, 6.93, 11.9], [3.93, 3.01, 12.41], [1.28, 8.57, 12.41], [2.7, 7.25, 12.48], [2.5, 1.69, 12.48], [3.39, 4.67, 13.06], [1.82, 10.22, 13.06], [4.48, 10.68, 13.9], [0.73, 5.12, 13.9], [0.96, 1.07, 14.0], [4.25, 6.62, 14.0], [0.73, 8.11, 14.11], [4.48, 2.56, 14.11], [1.82, 3.02, 14.95], [3.39, 8.57, 14.95], [2.5, 0.44, 15.52], [2.7, 5.99, 15.52], [1.28, 4.67, 15.59], [3.93, 10.22, 15.59], [0.19, 6.33, 16.09], [5.02, 0.78, 16.09], [1.64, 7.95, 16.15], [3.57, 2.4, 16.15], [0.17, 9.49, 16.54], [5.04, 3.93, 16.54], [2.41, 4.15, 17.17], [2.8, 9.7, 17.17], [1.24, 0.11, 17.6], [3.97, 5.66, 17.6], [2.8, 1.61, 18.03], [2.41, 7.17, 18.03], [5.04, 7.38, 18.67], [0.17, 1.83, 18.67], [3.57, 8.92, 19.06], [1.64, 3.37, 19.06], [5.02, 10.54, 19.12], [0.19, 4.98, 19.12], [3.93, 1.09, 19.61], [1.28, 6.64, 19.61], [2.7, 5.32, 19.69], [2.5, 10.88, 19.69], [3.39, 2.75, 20.26], [1.82, 8.3, 20.26], [4.48, 8.76, 21.1], [0.73, 3.2, 21.1], [0.96, 10.25, 21.21], [4.25, 4.7, 21.21], [0.73, 6.19, 21.31], [4.48, 0.64, 21.31], [1.82, 1.09, 22.15], [3.39, 6.65, 22.15], [2.52, 9.61, 22.7], [2.69, 4.09, 22.72], [1.28, 2.74, 22.78], [3.93, 8.3, 22.79], [0.16, 4.42, 23.3], [5.04, 9.96, 23.29], [1.63, 6.03, 23.36], [3.57, 0.44, 23.37], [0.12, 7.54, 23.76], [5.08, 2.0, 23.75], [2.46, 2.25, 24.34], [2.73, 7.76, 24.36], [1.19, 9.28, 24.9], [3.94, 3.78, 24.79], [2.73, 10.8, 25.18], [2.32, 5.24, 25.27], [4.97, 5.46, 26.13], [0.11, 10.99, 26.07], [3.41, 7.0, 26.23], [1.63, 1.35, 26.07], [4.87, 8.55, 26.24], [0.02, 2.86, 26.34], [3.91, 10.09, 26.99], [1.18, 4.7, 27.04], [2.51, 3.32, 26.93], [2.47, 8.9, 26.88], [3.12, 0.75, 27.54], [2.12, 6.04, 27.76], [4.09, 2.59, 28.06], [0.34, 4.16, 28.55], [4.5, 9.87, 28.6], [3.93, 5.24, 49.34], [4.02, 5.15, 47.68], [5.22, 3.89, 47.43], [5.18, 6.69, 47.2], [1.27, 2.53, 45.31], [1.24, 5.34, 45.1], [2.4, 4.04, 44.84], [2.5, 3.96, 43.17], [5.1, 3.96, 42.57], [5.02, 4.05, 40.9], [1.19, 2.5, 40.65], [1.24, 5.27, 40.41], [5.17, 3.86, 38.55], [0.03, 6.63, 38.32], [1.38, 5.06, 38.07], [1.3, 5.14, 36.4], [3.91, 5.14, 35.8], [4.02, 5.09, 34.14], [5.18, 3.77, 33.9], [5.17, 6.56, 33.66], [1.27, 2.47, 31.81], [1.23, 5.25, 31.32], [2.38, 3.93, 31.38], [2.82, 3.63, 29.76], [3.93, 10.79, 49.34], [4.02, 10.71, 47.68], [5.22, 9.44, 47.43], [5.18, 1.14, 47.2], [1.27, 8.09, 45.31], [1.24, 10.89, 45.1], [2.4, 9.59, 44.84], [2.5, 9.52, 43.17], [5.1, 9.52, 42.57], [5.02, 9.6, 40.9], [1.19, 8.05, 40.65], [1.24, 10.82, 40.41], [5.17, 9.41, 38.55], [0.03, 1.08, 38.32], [1.38, 10.61, 38.07], [1.3, 10.7, 36.4], [3.91, 10.7, 35.8], [3.97, 10.6, 34.14], [5.16, 9.32, 33.87], [5.2, 1.0, 33.64], [1.18, 7.98, 31.79], [1.24, 10.84, 31.57], [2.31, 9.45, 31.25], [2.19, 9.3, 29.62], [1.33, 8.02, 49.34], [1.42, 7.93, 47.68], [2.62, 6.66, 47.43], [2.57, 9.47, 47.2], [3.88, 5.31, 45.31], [3.84, 8.11, 45.1], [5.01, 6.81, 44.84], [5.1, 6.74, 43.17], [2.5, 6.74, 42.57], [2.42, 6.83, 40.9], [3.79, 5.28, 40.65], [3.85, 8.04, 40.41], [2.57, 6.64, 38.55], [2.64, 9.41, 38.32], [3.98, 7.83, 38.07], [3.91, 7.92, 36.4], [1.3, 7.92, 35.8], [1.39, 7.85, 34.14], [2.6, 6.59, 33.88], [2.52, 9.38, 33.67], [3.86, 5.23, 31.81], [3.76, 8.04, 31.57], [4.92, 6.74, 31.25], [4.9, 6.72, 29.59], [1.33, 2.46, 49.34], [1.42, 2.38, 47.68], [2.62, 1.11, 47.43], [2.57, 3.91, 47.2], [3.88, 10.86, 45.31], [3.84, 2.56, 45.1], [5.01, 1.26, 44.84], [5.1, 1.19, 43.17], [2.5, 1.19, 42.57], [2.42, 1.27, 40.9], [3.79, 10.83, 40.65], [3.85, 2.49, 40.41], [2.57, 1.08, 38.55], [2.64, 3.86, 38.32], [3.98, 2.28, 38.07], [3.91, 2.37, 36.4], [1.3, 2.37, 35.8], [1.38, 2.28, 34.14], [2.63, 1.04, 33.88], [2.53, 3.85, 33.59], [3.85, 10.75, 31.68], [3.86, 2.41, 31.74], [4.96, 1.12, 31.36], [5.1, 1.3, 29.67]], "largest_force_eV_per_A": 0.051}, "notes_on_the_results": {"warnings": ["Lu₂WO₆'s bare levels, and so the dipole, are those of its partly filled plane, and may be far from a real surface's. So may the line-up, where the crystals hardly bond.", "The joined cell has next to no gap in r²SCAN, so the offsets depend on how the states there are filled."]}, "run_times": ["structure search with the learned potential PET-MAD and D3 (204 atoms): 748 s on 16 vCPUs (AMD EPYC).", "r²SCAN+rVV10 potentials and edges of a bulk crystal in our DFT code (36 atoms): 31 s on 16 vCPUs (AMD EPYC).", "HSE06 band edges of a bulk crystal in our DFT code (36 atoms): 98 s on 60 vCPUs (AMD EPYC).", "r²SCAN+rVV10 potentials and edges of a bulk crystal in our DFT code (16 atoms): 6 s on 16 vCPUs (AMD EPYC).", "HSE06 band edges of a bulk crystal in our DFT code (16 atoms): 13 s on 16 vCPUs (Intel Xeon).", "r²SCAN+rVV10 relaxation of a slab in our DFT code, 7 runs (108 to 204 atoms): 553 to 9,308 s each on 16 vCPUs (Intel Xeon).", "r²SCAN+rVV10 single point of a slab in our DFT code, 4 runs (108 to 204 atoms): 113 to 3,330 s each on 16 vCPUs (AMD EPYC, Intel Xeon).", "r²SCAN+rVV10 relaxation of a slab in our DFT code (96 atoms): 114 s on 16 vCPUs (Intel Xeon).", "r²SCAN+rVV10 single point of a slab in our DFT code (96 atoms): 55 s on 16 vCPUs (Intel Xeon)."]}